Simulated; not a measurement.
{"formula": "Hf4MnRu3", "space_group": "P4/mmm", "property": "magnetic ordering temperature, exchange couplings and magnons", "method": {"name": "r²SCAN linear response, with a classical Monte Carlo", "program": "The DFT code and UppASD 6.0.2"}, "notes": ["The spins are turned slightly, with all the electrons free to relax, and the energy is mapped on E = −Σ J e·e over pairs of unit vectors, so a positive J favours parallel spins.", "The Curie–Weiss temperature is much rougher than an ordering temperature, and can have the wrong sign where couplings compete.", "A coupling's neighbours are the number of such pairs that an atom of its first site has, on average.", "The values leave out spin–orbit coupling."], "caution": "Some of these results are doubtful; see the notes after them.", "values": {"curie_temperature_K": 69, "mean_field_temperature_K": 107, "curie_weiss_temperature_K": 107, "model_keeps_the_order": true, "magnon_bandwidth_meV": 305, "mean_spins_with_what_they_induce_μB": {"Mn": 0.24}, "chief_couplings": [{"pair": "Mn–Mn", "distance_Å": 3.21, "neighbours": 4, "J_meV": 3.81}, {"pair": "Mn–Mn", "distance_Å": 4.53, "neighbours": 4, "J_meV": 1.5}, {"pair": "Mn–Mn", "distance_Å": 6.41, "neighbours": 4, "J_meV": 0.73}, {"pair": "Mn–Mn", "distance_Å": 7.17, "neighbours": 8, "J_meV": 0.28}, {"pair": "Mn–Mn", "distance_Å": 9.07, "neighbours": 4, "J_meV": 0.19}, {"pair": "Mn–Mn", "distance_Å": 12.87, "neighbours": 2, "J_meV": -0.13}]}, "structure": {"cell": {"a": 3.206, "c": 12.873}, "sites": [["Hf", "2g", 0, 0, 0.1198], ["Hf", "2g", 0, 0, 0.3731], ["Mn", "1c", 0.5, 0.5, 0], ["Ru", "1d", 0.5, 0.5, 0.5], ["Ru", "2h", 0.5, 0.5, 0.2498]], "relaxed_in": "r²SCAN", "starting_structure": "a guess, made by putting other elements into a known structure and scaling its cell"}, "ground_state": {"method": "r²SCAN", "program": "dft", "energy_above_hull_meV_per_atom": 37, "magnetic_order": "ferromagnetic", "kind_of_order_is_decided_in_this_method": false}, "notes_on_the_results": {"notes": ["In this calculation it is a metal.", "All of one atom's couplings add up to: Mn +27.7 meV. The model fades them out between 12 and 24 Å, and each sum is of the faded ones, though the chief couplings are given whole.", "In the model this order is stable against every small turn, so no spiral, canting or other order lies lower.", "In one direction its order has next to no stiffness, since its layers or chains are hardly coupled or since couplings cancel, and a lone layer or chain of such spins never quite orders. So the Monte Carlo's figure is only an estimate: the temperature at which the order spreads across the finite sample that was simulated, or across one of its layers. Whether and where the real crystal orders would depend on its anisotropy and on quantum fluctuations, which are left out.", "The magnons are from linear spin-wave theory without anisotropy, and the stiffness D of ħω = Dq² is 461 meV Å², the geometric mean of three principal values that run from 56 to 1300. That is an exchange stiffness A of 0.33 pJ/m. But the long waves depend too much on distant couplings for that to be given as a value. The higher magnons would be broadened by the electrons' spin flips. The model holds these small moments at a fixed size, so its magnons may be far off.", "The response is on a k-mesh of 648 points, with a smearing of 0.1 eV.", "Moments this small change their size as they turn, which the model leaves out, so the temperatures may be wrong by a factor of two or more.", "A metal's distant couplings converge slowly. In our test on 142 metals of up to 16 atoms, by the force theorem, a k-mesh 1.5 times as fine, with the couplings faded out by 36 Å, changed the mean-field temperature by a median 1%. It changed those stiffnesses and magnon speeds that we would give as values by a median 3%, and one in ten by over 14%, and it reversed the order's stability against small turns in 9 of the metals.", "The remaining notes are on the crystal's structure and ground state.", "The magnetic order is undecided, since the lowest states are too close to rank with confidence. DFT often gives a metal weak moments that the real one lacks, so this one's may not be real."]}, "run_times": {"this_property": ["r²SCAN single point (8 atoms, 144 k-points, spin-polarised, light settings): 14 s on 4 vCPUs (Intel Xeon).", "r²SCAN single point with exchange couplings (8 atoms, 648 k-points, spin-polarised): 5.7 min on 8 vCPUs (Intel Xeon).", "UppASD, classical Heisenberg Monte Carlo temperature scan with the model's ground state and spin waves (1 spin and 209 couplings per cell, supercells of some thousands of spins): 4.0 min on 2 vCPUs (AMD EPYC).", "Together these used 54 vCPU-minutes."]}}